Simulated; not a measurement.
{"formula": "BiCm3O7", "space_group": "Cmcm", "property": "magnetic ground state among collinear orders", "method": {"name": "r²SCAN", "program": "dft", "known_error": "On compounds of Ce, Yb and the actinides in our tests, it told rightly whether a magnet has a net moment or is an antiferromagnet in 29 of 41, and gave moments to 30 of 43 that have no magnetic order."}, "notes": ["The moments are spins alone, and a site's is that within a sphere whose radius is about 0.4 of its atom's shortest bond.", "A label such as Cm1 counts that element's sites, in the structure's order.", "The values with spin–orbit coupling rest on a further run, with no atom moved and the spins started along c. All the others leave it out.", "Nearly all the compounds of Cm from which the hull is built are copies of like elements' compounds, so a missing competing phase is likelier than usual.", "The fillings of the 5f orbitals in these states weren't compared, so some of the difference between them may not be a coupling of the spins.", "The ground state's band edges weren't searched for again with spin–orbit coupling, so its gap with that may be too wide. The ground state's two gaps alone don't show whether spin–orbit coupling has inverted the bands.", "With spin–orbit coupling a gap in r²SCAN is usually too narrow, unless the bands are inverted, so it needn't be nearer the real one than the gap without."], "caution": "Some of these results are doubtful; see the notes after them.", "values": {"magnetic_order": "antiferromagnetic", "kind_of_order_is_decided_in_this_method": true, "net_moment_μB_per_formula_unit": 0.0, "site_moments_μB": {"Cm1": [6.48, -6.48], "Cm2": [6.3, -6.3]}, "with_spin_orbit": {"sizes_of_spin_moments_μB": {"Cm": {"from": 6.11, "to": 6.3}}}, "without_it_on_the_same_k_points": {"sizes_of_spin_moments_μB": {"Cm": {"from": 6.3, "to": 6.48}}}, "list_of_orders": [{"order": "the ground state's order (spins opposed in all of the Cm2–Cm2 pairs at 3.61 Å, half of the Cm1–Cm2 pairs at 3.82 Å, all of the Cm1–Cm1 pairs at 3.91 Å, all of the Cm2–Cm2 pairs at 3.93 Å and none at 5.47 Å)", "energy_meV_per_magnetic_atom": -23}, {"order": "spins opposed in all of the Cm2–Cm2 pairs at 3.61 Å, half of the Cm1–Cm2 pairs at 3.82 Å, all of the Cm1–Cm1 pairs at 3.91 Å, all of the Cm2–Cm2 pairs at 3.93 Å and all at 5.47 Å", "energy_meV_per_magnetic_atom": -22}, {"order": "spins opposed in all of the Cm2–Cm2 pairs at 3.61 Å, half of the Cm1–Cm2 pairs at 3.82 Å, all of the Cm1–Cm1 pairs at 3.91 Å, none of the Cm2–Cm2 pairs at 3.93 Å and all at 5.47 Å", "energy_meV_per_magnetic_atom": -21}, {"order": "parallel spins", "energy_meV_per_magnetic_atom": 0}]}, "structure": {"cell": {"a": 7.702, "b": 10.934, "c": 7.807}, "sites": [["Bi", "4a", 0, 0, 0], ["Cm", "4b", 0, 0.5, 0], ["Cm", "8g", 0.234, 0.2346, 0.25], ["O", "4c", 0, 0.0781, 0.25], ["O", "4c", 0, 0.3644, 0.25], ["O", "4c", 0, 0.6305, 0.25], ["O", "16h", 0.2039, 0.125, 0.5305]], "relaxed_in": "r²SCAN", "starting_structure": "a guess, made by putting other elements into another crystal's structure, with its cell estimated from like compounds, by learned potentials and a fit to DFT's volumes"}, "ground_state": {"method": "r²SCAN", "program": "dft", "energy_above_hull_meV_per_atom": 5}, "notes_on_the_results": {"notes": ["By their coarse meshes of k-points, the list's energies can be several meV off.", "Spins are opposed in all of the Cm2–Cm2 pairs at 3.60 Å and in half of the Cm1–Cm2 pairs at 3.82 Å. The spins form alternating (101) layers, 2.7 Å apart.", "This is the lowest state found from 18 collinear starts. The list's distances and energies, per Cm, are from rougher runs with fewer k-points, on the structure relaxed from parallel spins. With the two compared states relaxed and with the full k-points, this state lies 24 meV per Cm below parallel spins. The list leaves out further states, from −21 up.", "At its size, the gap in r²SCAN is typically 20 to 40% too narrow, by our tests, and can be under half the real one."]}}